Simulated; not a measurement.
{"formula": "SrTa3Se6", "space_group": "P6_3/mcm", "property": "Bader charges", "method": {"name": "r²SCAN+rVV10, with Bader's analysis of the density", "program": "our DFT code", "known_error": "In our tests on over 100 crystals, our DFT code's and VASP's mean charges of an element differed by 0.01 e in the median, and by about 0.3 e at most, in perchlorates, where our DFT code's match a calculation with all the electrons."}, "notes": ["A Bader charge is not an oxidation state: in a salt it's usually smaller, and in an alloy it also counts how the atoms share the space.", "Our own script averages the atoms' charges, and gives any maximum of the density on a bond between two like atoms of a non-metal or metalloid to those atoms.", "Electrons between the atoms, as in an electride, count as an atom's unless the density has a maximum there.", "The values leave out spin–orbit coupling."], "structure": {"cell": {"a": 6.016, "c": 15.625}, "sites": [["Sr", "2b", 0, 0, 0], ["Ta", "2a", 0, 0, 0.25], ["Ta", "4c", "1/3", "2/3", 0.25], ["Se", "12k", 0.3383, 0, 0.1443]], "relaxed_in": "r²SCAN+rVV10", "starting_structure": "a guess, made by putting other elements into another crystal's structure, and relaxing or resizing it with learned potentials"}, "values": {"mean_charges_e": {"Sr": 1.53, "Ta": 1.52, "Se": -1.01}, "mean_basin_volumes_Å3": {"Sr": 20.8, "Ta": 14.4, "Se": 29.8}}, "ground_state": {"method": "r²SCAN+rVV10", "program": "our DFT code", "energy_above_hull_meV_per_atom": 0, "magnetic_order": "none"}, "run_times": {"this_property": ["Our DFT code, r²SCAN+rVV10 single point with Bader charges (20 atoms, 256 k-points): 34 s on 16 vCPUs (Intel Xeon)."]}}